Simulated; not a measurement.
{"formula": "WRu2Ir", "space_group": "Cmcm", "property": "orbital make-up of the electronic states", "method": {"name": "r²SCAN, with Löwdin's projections of the states", "program": "our DFT code", "known_error": "In our tests on 61 crystals, our DFT code and VASP agreed within 0.05 eV on a centre and 1 point on a share nine times in ten, but another choice of orbitals often changes a share by 10 to 60% of itself, and typically moves a centre by 0.1 eV, or by 0.3 for an early metal's d and 0.7 for a metal's p."}, "notes": ["Our DFT code projects the states on free atoms' orbitals, made orthogonal by Löwdin's method, and our own script averages over energy, so counts and shares are approximate.", "A shell's centre is the mean energy of the middle 80% of its filled states, over all its element's atoms, and its marks are the means around their 10% and 90% points. Its count includes its share of the bonds, so a formally empty shell has one too.", "Energies are from the Fermi level, and states are counted down to −12 eV, or −17 for W 5d. A shell may have gaps between its marks, so its centre is a mean and needn't be a level. Weight in a distant band can pull a mark far out, and the centre too.", "Densities of states are of both spins, and are converged to about 5%, except beside narrow peaks and in dips. Those at the Fermi level are averaged over about 0.1 eV, so beside a steep edge they take in its tail.", "The rest of the states lies in shells that aren't named, such as most elements' outer s, or in no orbital, as between the atoms. Most metals' empty p shells aren't projected on, so their neighbours' counts and shares take in part of that weight.", "These states are calculated without spin–orbit coupling, which would split Ir 5d and W 5d."], "caution": "The crystal's structure or ground state is in some doubt; see the notes after the results.", "values": {"filled_shells": {"W 5d": {"electrons_per_atom": 4.8, "centre_eV": -3.14, "lower_mark_eV": -5.9, "upper_mark_eV": -0.7}, "Ru 4d": {"electrons_per_atom": 7.2, "centre_eV": -2.98, "lower_mark_eV": -5.7, "upper_mark_eV": -0.7}, "Ir 5d": {"electrons_per_atom": 7.8, "centre_eV": -3.6, "lower_mark_eV": -5.9, "upper_mark_eV": -1.0}}, "states_at_the_fermi_level_per_eV_per_atom": 0.65, "mean_states_per_eV_per_atom_in_ranges_from_the_fermi_level": {"−1.5 to 0 eV": 1.04, "−0.3 to 0 eV": 0.67, "0 to 0.3 eV": 0.49, "0 to 1.5 eV": 0.52}, "shares_at_the_fermi_level_percent": {"Ru 4d": 61, "Ir 5d": 17, "W 5d": 12, "the rest": 11}, "states_at_the_fermi_level_per_eV_per_atom_of_its_element": {"W 5d": 0.31, "Ru 4d": 0.79, "Ir 5d": 0.43}}, "structure": {"cell": {"a": 5.489, "b": 9.465, "c": 4.357}, "sites": [["W", "4c", 0, 0.1644, 0.25], ["Ru", "8g", 0.2488, 0.9183, 0.25], ["Ir", "4c", 0, 0.6662, 0.25]], "relaxed_in": "r²SCAN", "starting_structure": "a guess, made by putting other elements into another crystal's structure, and relaxing or resizing it with learned potentials"}, "ground_state": {"method": "r²SCAN", "program": "our DFT code", "energy_above_hull_meV_per_atom": 0, "magnetic_order": "none"}, "notes_on_the_results": {"notes": ["Within 1.5 eV of the Fermi level the density of states, per eV and atom and averaged over about 0.1 eV, is highest (1.34) at −0.60 eV. Within 1.5 eV of the Fermi level it is lowest (0.39) at +0.30 eV.", "The remaining notes are on the crystal's structure and ground state.", "Learned potentials relaxed some other structures of this formula and put them higher, and DFT didn't calculate them, so one may still be lower."]}, "run_times": {"this_property": ["Our DFT code, r²SCAN single point with density of states (8 atoms, 8×8×8 k-mesh, 2,940-point k-mesh for the density of states): 23 s on 16 vCPUs (AMD EPYC)."]}}